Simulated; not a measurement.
{"material": "P-62m TaN(10-10) on Cmce BaB₂Se₆(001)", "family": "metals on semiconductors and insulators", "design": {"substrate": "BaB2Se6", "film": "TaN", "fit": 1}, "method": "One abrupt interface between two stoichiometric slabs in vacuum, at 0 K, with the film strained to the substrate. Indices are on the axes of each space group's standard setting. Each crystal was relaxed beforehand in r²SCAN+rVV10 in VASP. The learned potential PET-MAD ranked its faces and endings, and with D3 chose the arrangement, and but for magnetic metals and some other magnets set the film's thinning and inner displacements and each slab's far face, which DFT holds as they are. r²SCAN+rVV10 in our DFT code (PAW, 480 eV, dipole correction) relaxed up to 6 Å on each side of the interface, and the same atoms of each slab alone, for up to three pairs of endings. The values are those of the pair with the highest work of separation less the cost of its two cuts, which is the potential's less what the bare slabs gain in DFT. Band edges are those of the unstrained bulk crystals in HSE06, plus any spin–orbit shift from r²SCAN in VASP, lined up by the atoms' potentials in each slab's middle, and followed to the interface along any field there.", "check_against_measurements": {"summary": "The barriers were compared with published measurements on 249 pairs, whatever face was measured and with a pair's two barriers related by its measured gap, and were 0.45 eV off for electrons and 0.53 for holes (root mean square), with the largest misses on wide gaps. Their differences between two substrates under one metal beat predicting none, though for electrons only narrowly without the gaps of over 5 eV, but those between two metals on one substrate didn't: they were 0.44 eV off against 0.38, though 70% of those measured at 0.2 eV or more had the right sign. The works were compared with those of 62 pairs, mostly from liquid drops on ceramics or glass and then raised by 28% (the median by which the solid metals' calculated surface energies exceed their liquids' measured surface tensions), and were 0.76 J/m² too high on average, most of all on nitrides, SiC and diamond, and their differences were worse than predicting none (1.04 against 0.54 J/m²). The dipole is unchecked. Where two metals' barriers were calculated to differ by 0.65 eV or more, the measured difference was typically a third of that, so a ranking of metals is the calculation's, and may not hold in real contacts. The 25 electron barriers that were calculated at 0.6 eV or less, with 1.5 eV or more for holes, were 0.5 eV too low on average. About a fifth of the library was added after this comparison: most of its magnets, ordered alloys and semimetals, every crystal of over 24 atoms, and those with Pr, Nd or a noble gas. Eleven electron barriers with those metals, seven of them Cr's, were then 0.77 eV off, or 0.43 without Cr on BN, which was 2.2 eV too low. Three more were stopped unfinished.", "properties": {"electron barrier": {"bar": "missed, with an error in a change of substrate of 0.63 eV, against a bar of 0.40 and 1.31 for predicting no change", "least_change_taken_as_resolved": "0.65 eV"}, "hole barrier": {"bar": "missed, with an error in a change of substrate of 0.80 eV, against a bar of 0.40 and 1.71 for predicting no change", "least_change_taken_as_resolved": "0.8 eV"}}, "failed": {"a barrier's change between two metals on one substrate": "an error of 0.44 eV, against a bar of 0.40 and 0.38 for predicting no change", "work of separation": "an error in a change of 1.04 J/m², against a bar of 0.45 and 0.54 for predicting no change"}}, "known_limit": "Against measurements of liquid metals on crystals with a gap, this method's works of separation did worse than predicting no change. They are those of ideal, clean faces, and can be many times the measured ones, above all on diamond, SiC and nitrides.", "warnings": ["Nothing tests how far the two crystals would react in time, or whether this interface could be grown. Other faces, endings or oxygen contents can give very different values."], "caution": "Some of these results are doubtful; see the notes after them.", "substrate": {"formula": "BaB2Se6", "space_group": "Cmce", "lattice_lengths_A": [11.283, 7.697, 10.299], "face": "(001)", "cells_in_the_ending": 1, "outer_planes_before_relaxing": "Se, Se₂ at 0.5 Å, BaB₂ at 1.4 Å, Se₂ at 2.4 Å", "on_the_relaxed_bare_face": "each element's outermost atom lies at a depth of 0.0 Å for Se, 1.4 Å for B and 1.7 Å for Ba", "hse06_gap_eV": 2.59, "r2scan_rvv10_gap_without_spin_orbit_coupling_eV": 1.95, "spin_orbit_coupling_included": true, "bare_ionisation_energy_eV": 6.03, "bare_electron_affinity_eV": 3.44}, "film": {"formula": "TaN", "space_group": "P-62m", "lattice_lengths_A": [5.193, 5.193, 2.905], "face": "(10-10)", "cells_in_the_ending": 1, "outer_planes_before_relaxing": "TaN, TaN at 1.4 Å, TaN at 3.0 Å", "on_the_relaxed_bare_face": "each element's outermost atom lies at a depth of 0.0 Å for Ta and 0.1 Å for N", "note": "The lattice lengths are the unstrained crystal's, and the bare levels the strained film's.", "bare_work_function_eV": 4.73}, "fit": "9 cells of TaN(10-10) on 3 of BaB₂Se₆(001), with [1-21-6] along [010], in 130.3 Å² and 270 atoms; the film is strained by −1.2% and −2.9% in the plane and +1.5% along its normal", "values": {"electron_barrier_eV": 1.16, "hole_barrier_eV": 1.43, "work_of_separation_J_per_m2": 2.02, "shortest_distance_across_A": 2.33, "interface_dipole_eV": 0.13}, "standard_errors": {}, "definitions": {"electron_barrier_eV": "The substrate's conduction edge less the Fermi level.", "hole_barrier_eV": "The Fermi level less the substrate's valence edge.", "work_of_separation_J_per_m2": "The energy to part the interface into two relaxed slabs, with the film still strained.", "shortest_distance_across_A": "The shortest distance between an atom of the substrate and one of the film.", "interface_dipole_eV": "How far joining raises the film's levels against the substrate's, from where a common vacuum level puts them."}, "search": ["the learned potential PET-MAD, with D3's dispersion, relaxed 48 placings of 3 pairs of endings, and has a work of separation of 2.01 J/m² for this one", "BaB₂Se₆ ends, before relaxing and in one cell of its face, in Se, Se₂ at 0.5 Å, BaB₂ at 1.4 Å, Se₂ at 2.4 Å", "TaN ends, before relaxing and in one cell of its face, in TaN, TaN at 1.4 Å, TaN at 3.0 Å"], "other_endings": ["in the same DFT with TaN ending in TaN, TaN at 1.6 Å, TaN at 2.9 Å, which ranks 0.18 J/m² behind: electron barrier 1.69 eV, hole barrier 0.90 eV, dipole −1.30 eV and work of separation 1.92 J/m², with a bare work function of 3.84 eV for TaN and Ta–Se nearest across (its joined cell's furthest atom, of Se, moved 2.40 Å; less sure, for a rearranged joined cell and the start of a reaction or of mixing)", "in the same DFT with TaN ending in TaN, TaN at 1.8 Å, which ranks 0.54 J/m² behind: electron barrier 1.56 eV, hole barrier 1.03 eV, dipole −0.23 eV and work of separation 1.66 J/m², with a bare work function of 4.77 eV for TaN and Ta–Se nearest across (its joined cell's furthest atom, of Se, moved 3.16 Å; less sure, for a rearranged joined cell and the start of a reaction or of mixing)"], "bonding": "shortest distance across 2.33 Å (N–Se, the film's atom first); contacts within 1.17 times their covalent radii and 0.7 Å of both atoms' shortest: Ta–Se 11.5 per nm² at 2.39–3.07 Å", "structure": {"cell_A": [[-4.338, 6.359, 0.0], [-11.813, -12.717, 0.0], [0.0, 0.0, 46.08]], "symbols": "Se Se Se Ba B B Se Se Se Se Se Se Ba B B Se Se Se Se Se Se Ba B B Se Se Se Se Se Se Ba B B Se Se Se Se Se Se Ba B B Se Se Se Se Se Se Ba B B Se Se Se Se Se Se Ba B B Se Se Se Se Se Se Ba B B Se Se Se Se Se Se Ba B B Se Se Se Se Se Se Ba B B Se Se Se Se Se Se Ba B B Se Se Se Se Se Se Ba B B Se Se Se Ta N Ta N N Ta Ta N Ta N N Ta Ta N Ta N N Ta Ta N Ta N N Ta Ta N Ta N N Ta Ta N Ta N N Ta Ta N Ta N N Ta Ta N Ta N N Ta Ta N Ta N N Ta Ta N Ta N N Ta Ta N Ta N N Ta Ta N Ta N N Ta Ta N Ta N N Ta Ta N Ta N N Ta Ta N Ta N N Ta Ta N Ta N N Ta Ta N Ta N N Ta Ta N Ta N N Ta Ta N Ta N N Ta Ta N Ta N N Ta Ta N Ta N N Ta Ta N Ta N N Ta Ta N Ta N N Ta Ta N Ta N N Ta Ta N Ta N N Ta Ta N Ta N N Ta Ta N Ta N N Ta", "substrate_atoms": 108, "positions_from_the_learned_potential_A": [[-5.19, -2.42, 6.59], [-5.61, -5.6, 6.95], [-6.4, 3.17, 6.95], [-9.34, -6.34, 8.32], [-3.65, -2.41, 7.96], [-5.75, -3.84, 7.96], [-3.38, -0.62, 8.88], [-7.52, -3.45, 8.88], [-4.34, -3.65, 9.48], [-6.39, -0.64, 11.72], [-8.17, -3.85, 12.18], [-2.75, -0.15, 12.18], [-4.66, -3.18, 13.15], [-1.06, -0.72, 13.15], [-8.26, -5.64, 13.15], [-5.49, 3.85, 14.13], [-6.57, -6.2, 14.13], [-7.27, 0.64, 14.59], [-5.1, -2.54, 16.86], [-5.81, -5.69, 17.33], [-6.25, 3.33, 17.33], [-9.32, -6.36, 18.3], [-3.6, -2.46, 18.3], [-5.72, -3.9, 18.3], [-3.51, -0.67, 19.28], [-7.41, -3.33, 19.28], [-4.22, -3.82, 19.74], [-5.45, 0.46, 22.48], [-6.79, -2.47, 22.63], [-1.82, 0.93, 23.27], [-3.5, -2.21, 22.88], [-11.88, -11.93, 24.31], [-7.28, -4.08, 23.85], [-4.47, 5.56, 25.59], [-6.05, -4.14, 25.49], [-6.37, 2.33, 25.15], [-2.69, 3.94, 6.59], [-3.11, 0.76, 6.95], [-11.39, -9.54, 6.95], [-6.85, 0.02, 8.32], [-12.97, -8.77, 7.96], [-3.26, 2.52, 7.96], [-12.7, -6.98, 8.88], [-5.03, 2.91, 8.88], [-1.85, 2.71, 9.48], [-3.9, 5.71, 11.72], [-5.68, 2.51, 12.18], [-12.07, -6.51, 12.18], [-2.17, 3.18, 13.15], [-10.38, -7.08, 13.15], [-5.77, 0.72, 13.15], [-10.47, -8.86, 14.13], [-4.08, 0.15, 14.13], [-0.44, 0.64, 14.59], [-2.61, 3.82, 16.86], [-3.32, 0.67, 17.33], [-11.23, -9.38, 17.33], [-6.83, 0.0, 18.3], [-12.92, -8.82, 18.3], [-3.23, 2.46, 18.3], [-12.83, -7.03, 19.28], [-4.92, 3.02, 19.28], [-1.73, 2.54, 19.74], [-14.8, -5.93, 22.84], [-4.55, 3.67, 22.64], [-10.41, -6.63, 21.83], [-12.88, -8.59, 22.81], [-9.13, -5.73, 22.88], [-5.24, 2.13, 23.47], [-11.38, -1.67, 25.29], [-2.91, 1.37, 25.37], [-11.5, -10.12, 25.32], [-12.02, -2.42, 6.59], [-12.44, -5.6, 6.95], [-8.9, -3.19, 6.95], [-0.02, 0.02, 8.32], [-10.48, -2.41, 7.96], [-12.58, -3.84, 7.96], [-10.21, -0.62, 8.88], [-10.01, -9.8, 8.88], [-11.17, -3.65, 9.48], [-8.88, -7.0, 11.72], [-10.66, -10.21, 12.18], [-9.58, -0.15, 12.18], [-11.49, -3.18, 13.15], [-7.89, -0.72, 13.15], [-15.09, -5.64, 13.15], [-7.98, -2.51, 14.13], [-13.4, -6.2, 14.13], [-9.76, -5.71, 14.59], [-11.93, -2.54, 16.86], [-12.64, -5.69, 17.33], [-8.74, -3.02, 17.33], [0.0, 0.0, 18.3], [-10.43, -2.46, 18.3], [-12.55, -3.9, 18.3], [-10.34, -0.67, 19.28], [-9.9, -9.69, 19.28], [-11.05, -3.82, 19.74], [-7.23, -5.57, 22.4], [-12.94, -3.29, 22.94], [-8.56, 0.29, 23.63], [-10.01, -2.14, 22.41], [-6.83, -0.64, 23.61], [-13.28, -4.95, 23.66], [-5.84, -0.92, 25.45], [-12.17, -5.84, 25.18], [-9.23, -4.53, 24.46], [-7.26, -3.64, 39.49], [-9.13, -3.38, 39.35], [-9.21, 0.95, 37.97], [-6.32, -3.77, 37.73], [-8.82, -3.42, 36.65], [-7.44, -5.05, 36.4], [-4.72, -4.0, 34.87], [-6.71, -3.71, 34.89], [-7.42, -5.05, 33.37], [-8.79, -3.43, 33.09], [-6.27, -3.78, 32.11], [-9.94, -4.7, 31.83], [-7.22, -3.65, 30.32], [-9.22, -3.36, 30.3], [-9.23, 0.95, 28.79], [-6.3, -3.78, 28.5], [-8.81, -3.43, 27.51], [-7.55, -5.05, 27.34], [-6.92, -0.82, 39.49], [-8.78, -0.55, 39.35], [-4.53, -2.59, 37.97], [-5.97, -0.95, 37.73], [-8.47, -0.6, 36.65], [-7.09, -2.23, 36.4], [-4.37, -1.17, 34.87], [-6.36, -0.89, 34.89], [-7.07, -2.23, 33.37], [-8.44, -0.61, 33.09], [-5.93, -0.96, 32.11], [-9.58, -1.88, 31.82], [-6.87, -0.82, 30.31], [-8.86, -0.55, 30.31], [-4.57, -2.58, 28.82], [-5.96, -0.95, 28.48], [-8.46, -0.6, 27.5], [-7.13, -2.24, 27.28], [-7.61, -6.47, 39.49], [-9.47, -6.2, 39.35], [-9.56, -1.88, 37.97], [-6.67, -6.6, 37.73], [-9.17, -6.25, 36.65], [-7.78, -7.88, 36.4], [-9.41, -0.46, 34.87], [-7.06, -6.54, 34.89], [-7.77, -7.88, 33.37], [-9.14, -6.26, 33.09], [-6.62, -6.61, 32.11], [-10.29, -7.53, 31.83], [-7.57, -6.47, 30.32], [-9.57, -6.19, 30.31], [-9.56, -1.87, 28.76], [-6.61, -6.58, 28.48], [-9.19, -6.25, 27.56], [-7.89, -7.85, 27.46], [-12.3, -2.94, 39.49], [-9.82, -9.03, 39.35], [-9.91, -4.71, 37.97], [-11.36, -3.07, 37.73], [-9.51, -9.08, 36.65], [-12.47, -4.35, 36.4], [-9.76, -3.29, 34.87], [-11.74, -3.01, 34.89], [-12.45, -4.35, 33.37], [-9.49, -9.08, 33.09], [-11.31, -3.07, 32.1], [-10.64, -10.35, 31.83], [-12.26, -2.94, 30.31], [-9.92, -9.01, 30.32], [-9.94, -4.7, 28.79], [-11.31, -3.09, 28.46], [-9.52, -9.09, 27.58], [-12.61, -4.31, 27.32], [-13.0, -8.59, 39.49], [-3.05, 4.4, 39.35], [-10.61, -10.36, 37.97], [-12.05, -8.72, 37.73], [-14.55, -8.37, 36.65], [-13.17, -10.0, 36.4], [-10.46, -8.94, 34.87], [-12.44, -8.66, 34.89], [-13.15, -10.0, 33.37], [-14.52, -8.38, 33.09], [-12.02, -8.72, 32.09], [-3.86, 3.07, 31.84], [-12.95, -8.59, 30.28], [-3.14, 4.42, 30.33], [-10.65, -10.35, 28.81], [-12.02, -8.71, 28.41], [-14.53, -8.43, 27.57], [-13.26, -10.02, 27.25], [-12.65, -5.76, 39.49], [-14.51, -5.5, 39.35], [-10.26, -7.53, 37.97], [-11.7, -5.89, 37.73], [-14.2, -5.54, 36.65], [-12.82, -7.17, 36.4], [-10.11, -6.12, 34.87], [-12.09, -5.83, 34.89], [-12.8, -7.17, 33.37], [-14.17, -5.55, 33.09], [-11.67, -5.9, 32.09], [-15.32, -6.82, 31.83], [-12.6, -5.77, 30.29], [-14.6, -5.49, 30.32], [-10.32, -7.52, 28.81], [-11.68, -5.88, 28.43], [-14.22, -5.52, 27.58], [-12.98, -7.15, 27.36], [-1.53, 1.3, 39.49], [-3.39, 1.57, 39.35], [-15.3, -6.83, 37.97], [-12.4, -11.55, 37.73], [-3.08, 1.52, 36.65], [-1.7, -0.11, 36.4], [-15.14, -5.41, 34.87], [-0.97, 1.23, 34.89], [-1.69, -0.11, 33.37], [-3.06, 1.51, 33.09], [-12.37, -11.55, 32.08], [-4.21, 0.24, 31.84], [-1.5, 1.31, 30.29], [-3.51, 1.59, 30.34], [-15.33, -6.82, 28.8], [-12.37, -11.54, 28.46], [-3.12, 1.53, 27.68], [-1.81, -0.08, 27.33], [-1.88, -1.52, 39.49], [-3.74, -1.26, 39.35], [-3.83, 3.07, 37.97], [-5.28, 4.7, 37.73], [-3.43, -1.31, 36.65], [-6.39, 3.43, 36.4], [-3.68, 4.48, 34.87], [-5.66, 4.76, 34.89], [-6.37, 3.43, 33.37], [-3.41, -1.31, 33.09], [-5.23, 4.7, 32.11], [-4.55, -2.59, 31.84], [-1.85, -1.52, 30.32], [-3.85, -1.25, 30.33], [-3.88, 3.08, 28.83], [-5.24, 4.7, 28.49], [-3.44, -1.3, 27.57], [-6.51, 3.47, 27.4], [-6.57, 2.01, 39.49], [-4.09, -4.08, 39.35], [-4.18, 0.24, 37.97], [-5.62, 1.88, 37.73], [-8.12, 2.23, 36.65], [-6.74, 0.6, 36.4], [-4.03, 1.65, 34.87], [-6.01, 1.94, 34.89], [-6.72, 0.6, 33.37], [-8.09, 2.22, 33.09], [-5.58, 1.87, 32.11], [-9.24, 0.94, 31.83], [-6.53, 2.0, 30.32], [-4.18, -4.08, 30.32], [-4.24, 0.24, 28.84], [-5.62, 1.87, 28.46], [-8.15, 2.23, 27.56], [-6.84, 0.62, 27.26]], "relaxed_positions_A": [[-5.19, -2.42, 6.59], [-5.61, -5.6, 6.95], [-6.4, 3.17, 6.95], [-9.34, -6.34, 8.32], [-3.65, -2.41, 7.96], [-5.75, -3.84, 7.96], [-3.38, -0.62, 8.88], [-7.52, -3.45, 8.88], [-4.34, -3.65, 9.48], [-6.39, -0.64, 11.72], [-8.17, -3.85, 12.18], [-2.75, -0.15, 12.18], [-4.66, -3.18, 13.15], [-1.06, -0.72, 13.15], [-8.26, -5.64, 13.15], [-5.49, 3.85, 14.13], [-6.57, -6.2, 14.13], [-7.27, 0.64, 14.59], [-5.1, -2.54, 16.86], [-5.81, -5.69, 17.33], [-6.25, 3.33, 17.33], [-9.32, -6.36, 18.3], [-3.6, -2.46, 18.3], [-5.72, -3.9, 18.3], [-3.51, -0.67, 19.28], [-7.41, -3.33, 19.28], [-4.22, -3.82, 19.74], [-5.5, 0.33, 22.47], [-6.83, -2.65, 22.67], [-1.89, 0.82, 23.25], [-3.6, -2.34, 22.94], [-11.99, -12.15, 24.3], [-7.24, -4.31, 23.87], [-4.66, 5.29, 25.62], [-5.98, -4.33, 25.47], [-6.52, 2.18, 25.15], [-2.69, 3.94, 6.59], [-3.11, 0.76, 6.95], [-11.39, -9.54, 6.95], [-6.85, 0.02, 8.32], [-12.97, -8.77, 7.96], [-3.26, 2.52, 7.96], [-12.7, -6.98, 8.88], [-5.03, 2.91, 8.88], [-1.85, 2.71, 9.48], [-3.9, 5.71, 11.72], [-5.68, 2.51, 12.18], [-12.07, -6.51, 12.18], [-2.17, 3.18, 13.15], [-10.38, -7.08, 13.15], [-5.77, 0.72, 13.15], [-10.47, -8.86, 14.13], [-4.08, 0.15, 14.13], [-0.44, 0.64, 14.59], [-2.61, 3.82, 16.86], [-3.32, 0.67, 17.33], [-11.23, -9.38, 17.33], [-6.83, 0.0, 18.3], [-12.92, -8.82, 18.3], [-3.23, 2.46, 18.3], [-12.83, -7.03, 19.28], [-4.92, 3.02, 19.28], [-1.73, 2.54, 19.74], [-14.89, -6.25, 22.9], [-4.62, 3.53, 22.66], [-10.39, -6.75, 21.82], [-12.79, -8.75, 22.9], [-9.08, -5.95, 22.9], [-5.32, 1.99, 23.49], [-11.56, -2.51, 25.38], [-2.92, 1.4, 25.38], [-11.44, -10.38, 25.34], [-12.02, -2.42, 6.59], [-12.44, -5.6, 6.95], [-8.9, -3.19, 6.95], [-0.02, 0.02, 8.32], [-10.48, -2.41, 7.96], [-12.58, -3.84, 7.96], [-10.21, -0.62, 8.88], [-10.01, -9.8, 8.88], [-11.17, -3.65, 9.48], [-8.88, -7.0, 11.72], [-10.66, -10.21, 12.18], [-9.58, -0.15, 12.18], [-11.49, -3.18, 13.15], [-7.89, -0.72, 13.15], [-15.09, -5.64, 13.15], [-7.98, -2.51, 14.13], [-13.4, -6.2, 14.13], [-9.76, -5.71, 14.59], [-11.93, -2.54, 16.86], [-12.64, -5.69, 17.33], [-8.74, -3.02, 17.33], [0.0, 0.0, 18.3], [-10.43, -2.46, 18.3], [-12.55, -3.9, 18.3], [-10.34, -0.67, 19.28], [-9.9, -9.69, 19.28], [-11.05, -3.82, 19.74], [-7.2, -5.77, 22.39], [-13.12, -3.54, 22.6], [-8.61, 0.13, 23.54], [-10.09, -2.4, 22.54], [-6.87, -0.79, 23.61], [-13.42, -5.1, 23.55], [-5.82, -0.99, 25.46], [-12.23, -5.91, 25.11], [-9.14, -4.78, 24.53], [-7.31, -3.58, 39.49], [-9.18, -3.32, 39.35], [-9.26, 1.0, 37.97], [-6.37, -3.72, 37.73], [-8.87, -3.37, 36.65], [-7.49, -4.99, 36.4], [-4.77, -3.94, 34.88], [-6.76, -3.66, 34.89], [-7.47, -4.99, 33.37], [-8.84, -3.37, 33.09], [-6.32, -3.72, 32.1], [-9.99, -4.64, 31.84], [-7.27, -3.59, 30.29], [-9.27, -3.3, 30.33], [-9.25, 1.0, 28.82], [-6.28, -3.73, 28.5], [-8.81, -3.37, 27.58], [-7.55, -5.0, 27.33], [-6.97, -0.76, 39.49], [-8.83, -0.49, 39.35], [-4.58, -2.53, 37.97], [-6.02, -0.89, 37.73], [-8.52, -0.54, 36.65], [-7.14, -2.17, 36.4], [-4.42, -1.11, 34.88], [-6.41, -0.83, 34.89], [-7.12, -2.17, 33.37], [-8.49, -0.55, 33.09], [-5.98, -0.9, 32.11], [-9.64, -1.82, 31.83], [-6.92, -0.77, 30.29], [-8.92, -0.48, 30.33], [-4.57, -2.53, 28.83], [-5.94, -0.91, 28.49], [-8.44, -0.56, 27.56], [-7.14, -2.18, 27.33], [-7.66, -6.41, 39.49], [-9.52, -6.14, 39.35], [-9.61, -1.82, 37.97], [-6.72, -6.54, 37.73], [-9.22, -6.19, 36.65], [-7.83, -7.82, 36.4], [-9.46, -0.41, 34.88], [-7.1, -6.48, 34.89], [-7.82, -7.82, 33.37], [-9.19, -6.2, 33.09], [-6.67, -6.55, 32.1], [-10.34, -7.47, 31.84], [-7.62, -6.41, 30.29], [-9.62, -6.13, 30.34], [-9.61, -1.83, 28.81], [-6.61, -6.54, 28.46], [-9.2, -6.21, 27.6], [-7.9, -7.81, 27.41], [-12.35, -2.88, 39.49], [-9.87, -8.97, 39.35], [-9.96, -4.65, 37.97], [-11.41, -3.01, 37.73], [-9.56, -9.02, 36.65], [-12.52, -4.29, 36.4], [-9.81, -3.23, 34.88], [-11.79, -2.95, 34.89], [-12.5, -4.29, 33.37], [-9.54, -9.03, 33.09], [-11.36, -3.02, 32.1], [-10.69, -10.3, 31.84], [-12.31, -2.88, 30.3], [-9.98, -8.95, 30.35], [-9.98, -4.65, 28.82], [-11.33, -3.03, 28.5], [-9.51, -9.04, 27.65], [-12.54, -4.25, 27.24], [-13.05, -8.53, 39.49], [-3.1, 4.45, 39.35], [-10.66, -10.3, 37.97], [-12.1, -8.66, 37.73], [-14.6, -8.31, 36.65], [-13.22, -9.94, 36.4], [-10.51, -8.88, 34.88], [-12.49, -8.6, 34.89], [-13.2, -9.94, 33.37], [-14.57, -8.32, 33.09], [-12.06, -8.67, 32.09], [-3.91, 3.13, 31.85], [-12.99, -8.53, 30.26], [-3.18, 4.47, 30.35], [-10.66, -10.3, 28.83], [-12.01, -8.67, 28.42], [-14.53, -8.36, 27.62], [-13.24, -9.96, 27.24], [-12.7, -5.7, 39.49], [-14.56, -5.44, 39.35], [-10.31, -7.47, 37.97], [-11.75, -5.84, 37.73], [-14.25, -5.49, 36.65], [-12.87, -7.11, 36.4], [-10.16, -6.06, 34.88], [-12.14, -5.78, 34.89], [-12.85, -7.11, 33.37], [-14.22, -5.49, 33.09], [-11.72, -5.84, 32.09], [-15.37, -6.76, 31.84], [-12.65, -5.71, 30.27], [-14.66, -5.43, 30.34], [-10.33, -7.46, 28.84], [-11.68, -5.83, 28.44], [-14.2, -5.49, 27.64], [-12.96, -7.08, 27.35], [-1.58, 1.36, 39.49], [-3.44, 1.63, 39.35], [-15.35, -6.77, 37.97], [-12.45, -11.49, 37.73], [-3.13, 1.58, 36.65], [-1.75, -0.05, 36.4], [-15.19, -5.35, 34.88], [-1.02, 1.29, 34.89], [-1.74, -0.05, 33.37], [-3.11, 1.57, 33.09], [-12.41, -11.49, 32.09], [-4.26, 0.3, 31.85], [-1.54, 1.37, 30.28], [-3.54, 1.64, 30.36], [-15.36, -6.77, 28.83], [-12.37, -11.5, 28.46], [-3.12, 1.59, 27.69], [-1.82, -0.03, 27.36], [-1.93, -1.46, 39.49], [-3.79, -1.2, 39.35], [-3.88, 3.12, 37.97], [-5.33, 4.76, 37.73], [-3.48, -1.25, 36.65], [-6.44, 3.48, 36.4], [-3.73, 4.54, 34.88], [-5.71, 4.82, 34.89], [-6.42, 3.48, 33.37], [-3.46, -1.25, 33.09], [-5.27, 4.76, 32.11], [-4.61, -2.53, 31.84], [-1.89, -1.46, 30.31], [-3.89, -1.19, 30.35], [-3.89, 3.14, 28.85], [-5.24, 4.76, 28.53], [-3.44, -1.27, 27.59], [-6.45, 3.53, 27.34], [-6.62, 2.07, 39.49], [-4.14, -4.02, 39.35], [-4.23, 0.3, 37.97], [-5.67, 1.94, 37.73], [-8.17, 2.29, 36.65], [-6.79, 0.66, 36.4], [-4.08, 1.71, 34.88], [-6.06, 2.0, 34.89], [-6.77, 0.66, 33.37], [-8.14, 2.28, 33.09], [-5.63, 1.93, 32.1], [-9.29, 1.0, 31.84], [-6.57, 2.06, 30.29], [-4.23, -4.02, 30.34], [-4.25, 0.29, 28.86], [-5.6, 1.92, 28.47], [-8.11, 2.29, 27.61], [-6.81, 0.64, 27.28]], "largest_force_eV_per_A": 0.058}, "notes_on_the_results": {"warnings": ["The joined cell has rearranged, moving an atom of Se in BaB₂Se₆ by 3.4 Å, and another search could end elsewhere.", "The crystals have begun to react or mix, and the values include that. These atoms have lost at least half of their shortest bonds to their own crystal, and are bonded to the other: 4 Se of BaB₂Se₆ (from B to Ta)."]}, "run_times": ["structure search with the learned potential PET-MAD and D3 (270 atoms): 1,255 s on 16 vCPUs (AMD EPYC).", "r²SCAN+rVV10 potentials and edges of a bulk crystal in our DFT code (18 atoms): 7 s on 16 vCPUs (AMD EPYC).", "HSE06 band edges of a bulk crystal in our DFT code (18 atoms): 23 s on 16 vCPUs (Intel Xeon).", "r²SCAN+rVV10 relaxation of a slab in our DFT code, 10 runs (108 to 270 atoms): 129 to 3,881 s each on 16 vCPUs (AMD EPYC, Intel Xeon).", "r²SCAN+rVV10 single point of a slab in our DFT code, 3 runs (270 atoms): 345 to 595 s each on 60 vCPUs (AMD EPYC, Intel Xeon).", "r²SCAN+rVV10 single point of a slab in our DFT code, 4 runs (108 to 162 atoms): 139 to 213 s each on 16 vCPUs (AMD EPYC, Intel Xeon)."]}